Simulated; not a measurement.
{"series": "Pairs of Zn on a site of Ga with a defect on a site of Zn in crystalline InGaZnO4 with Ga and Zn ordered, at the charge 0", "what_changes": "the partner", "about": "These values are gathered from the members' own records, and the series may have further members that aren't given here. A pair of members is compared in the methods that have both. The methods disagree on it if two put it in opposite orders, each by more than any stated margin, and it's otherwise too close to tell if one is within that margin. Signs are counted likewise. A percentage is null where the mean size is within the margin. Agreement between methods doesn't show that they're right.", "quantities": [{"quantity": "the relaxation volume, in Å³", "methods_and_checks": ["Plane-wave PAW DFT, from supercells' stresses, with each method on its own lattice. Against measurements, and as a share of their mean size, HSE06 missed the volumes of 12 dopants in Si, Ge, GaAs and diamond by 20% on average, the pressure shifts of 16 levels in Si, Ge, GaAs and InP by 19%, and the traceless dipoles of 6 defects in Si and diamond by 26%, with every clear sign right. Most of those levels' shifts are largely the band's own. No other host was checked, and so no oxide or nitride."], "members": [{"member": "Ga on a site of Zn", "HSE06": 0.4, "DD-r²SCAN": 0.4, "r²SCAN": 0.4, "HSEsol": 0.4}, {"member": "Li on a site of Zn", "HSE06": 6.1, "DD-r²SCAN": 5.1, "r²SCAN": 5.1, "HSEsol": 5.5}], "agreement": {"margin": 0.7, "all methods": {"on_each_member's_sign": {"agree": 1, "disagree": 0, "too_close_to_tell": 1}, "on_each_pair's_order": {"agree": 1, "disagree": 0}}, "DD-r²SCAN against HSE06": {"on_each_member's_sign": {"agree": 1, "disagree": 0, "too_close_to_tell": 1}, "on_each_pair's_order": {"agree": 1, "disagree": 0}, "mean_difference": -0.5, "mean_absolute_difference_as_percent_of_the_mean_size": 15.4, "mean_absolute_difference_in_changes_between_members_as_percent_of_their_mean_size": 17.5}, "r²SCAN against HSE06": {"on_each_member's_sign": {"agree": 1, "disagree": 0, "too_close_to_tell": 1}, "on_each_pair's_order": {"agree": 1, "disagree": 0}, "mean_difference": -0.5, "mean_absolute_difference_as_percent_of_the_mean_size": 15.4, "mean_absolute_difference_in_changes_between_members_as_percent_of_their_mean_size": 17.5}, "HSEsol against HSE06": {"on_each_member's_sign": {"agree": 1, "disagree": 0, "too_close_to_tell": 1}, "on_each_pair's_order": {"agree": 1, "disagree": 0}, "mean_difference": -0.3, "mean_absolute_difference_as_percent_of_the_mean_size": 9.2, "mean_absolute_difference_in_changes_between_members_as_percent_of_their_mean_size": 10.5}}}]}